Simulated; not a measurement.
{"reaction": "SiH3N(CH3)2 + AlI3 → SiH2IN(CH3)2 + AlHI2", "what": "Exchange of ligands in the gas: H on Si changes places with I on the Al of AlI3.", "about": "One reaction of two uncharged molecules in the gas. The first is a precursor for atomic layer or chemical vapour deposition, a fragment of one or the product of its earlier exchanges, and the other a co-reactant, etchant, by-product or radical that it may meet. Such reactions run where doses overlap, and are only analogues of those on a surface. The reaction was listed by rule, so the same pair may react faster in another way, and its molecules may never have been made. Each is taken as a monomer, though some, such as BH3 and many of Al's, dimerise. Formulas show which atoms are joined, and no multiple bonds.", "method": {"program": "PySCF 2.15.1, in Gaussian basis sets with density fitting. Elements beyond Kr have scalar-relativistic core potentials, and lighter ones no relativity.", "search": "The learned potential OrbMol-v2 searched each molecule's shapes, conformers and spins. It sought the path from random guesses with the bonds half made, and by drawing the free molecules together, and followed each saddle down on both sides. Isomers of one complex are taken to interconvert freely.", "structures": "The lowest few forms of each molecule and the lowest path's saddles were relaxed in ωB97X-D3(BJ), in def2-TZVP with def2-SVP on C and H. So were that path's intermediates, and the reactants' complex and the deepest one where the potential binds them by over 34 kJ/mol, in one whole spin. That functional also gave the harmonic vibrations (by finite differences), the dipoles, the Mayer bond orders and the Hirshfeld charges, whose free atoms are spherical, spin-restricted Hartree–Fock ones.", "energies": "Single points on those structures in def2-TZVPD, with no counterpoise correction. ωB97M-V is the main method, and each molecule has the spin that is lowest in it. Open shells are unrestricted, and so is a singlet saddle, pair's complex or molecule with a partly filled d shell, where ωB97X-D3(BJ) finds that lower. Those states were tested for stability only in that functional, from which the others start. The d⁰ molecules of Cr, Ru and Os were tested too, unless a doubt says otherwise, but are taken as open shells only where all four functionals prefer that by 8 kJ/mol or more, since exact exchange favours it. Other singlet molecules are restricted and untested. r²SCAN has no exact exchange, and usually puts barriers too low. Spin–orbit coupling is left out, but for the levels of free O, OH and halogen atoms, which are from separate first-order PBE0 runs in our DFT code.", "CCSD(T)": "On restricted Hartree–Fock orbitals with a frozen core, in def2-TZVPP, plus MP2's change on going to def2-QZVPP. It isn't extrapolated to a complete basis. Transition metals' outer s and p shells, and the d shells of Ga to Br and In to I, are correlated in these valence bases with no counterpoise correction, which overbinds their saddles and complexes (by up to 26 kJ/mol, or 39%, in a few tests in MP2).", "thermal_terms": "Ideal gases at 1 bar, of rigid rotors with unscaled harmonic vibrations, each in one conformer. The entropy of modes under about 100 cm⁻¹ is damped by Grimme's formula. All the methods share these terms.", "rates": "Transition-state theory from the free reactants over each saddle, with Eckart's tunnelling. That is in series with their meeting, as hard spheres 5 Å across, and with the products' parting, by detailed balance with such a meeting (or for a single product, with its falling apart at kT/h). They're forward rates, in the limit of high pressure, with any complex in a steady state. An error of 10 kJ/mol changes one eightfold at 300 °C. The shared entropies' error can be tenfold too, and isn't in the spread."}, "known_errors": ["Against measurements on small molecules, ωB97M-V missed three of our five marks. Its reaction enthalpies are off by 7 kJ/mol on average (8%) in 27 cases with no transition metal, which passed, and by 20 (24%) in 14 with one, which missed. Its 16 rates of abstraction are off threefold on average, which passed. Its 12 other rates are off twentyfold, and their changes between like cases by 106%, which missed. The worst are its only two of transition metals: Ti(NMe2)4 with NH3 is ten million times too slow, for no known reason, and Fe(CO)4 with H2, which changes spin, 20,000 times too fast. Its 20 activation energies are off by 7 kJ/mol (42%), which missed. In that order CCSD(T), which lacks that Ti case, is off by 6%, 16%, elevenfold, eightfold and 21%. Four more cases have no calculated rate. Nearly all the rates are of silanes and germanes, and none is of Mo, W, Ru, Rh or Ir, nor of an exchange between centres, a silylation, an addition to an oxo or a transfer of O.", "In 47 random cases with a rate, most of them small, a separate search from other random starts gave one over ten times higher in 1 (2%), by 300,000 times, and over ten times lower in 2.", "DFT refines only the potential's lowest saddle for a stage, unless that fails. "], "molecules": {"SiH3N(CH3)2": {"spin": "singlet", "reacting_bonds": ["Si–H 1.49 Å, order 0.95"], "charges_e": ["Si +0.34"], "dipole_D": 1.06, "symmetry_number": 1}, "AlI3": {"spin": "singlet", "reacting_bonds": ["Al–I 2.43 Å, order 1.29"], "charges_e": ["Al +0.35"], "dipole_D": 0.01, "symmetry_number": 6}, "SiH2IN(CH3)2": {"spin": "singlet", "reacting_bonds": ["Si–I 2.45 Å, order 1.09"], "charges_e": ["Si +0.32"], "dipole_D": 2.3, "symmetry_number": 1}, "AlHI2": {"spin": "singlet", "reacting_bonds": ["Al–H 1.57 Å, order 0.96"], "charges_e": ["Al +0.41"], "dipole_D": 0.61, "symmetry_number": 2}}, "reaction_enthalpy_at_298_K_kJ_mol": {"ωB97M-V": 37.6, "PW6B95-D3(BJ)": 40.9, "PBE0-D3(BJ)": 38.0, "r²SCAN-D4": 38.1, "CCSD(T)": 41.0, "range": "3.4 kJ/mol, 9% of their mean size", "signs": "agree"}, "of_which_zero_point_kJ_mol": -1.1, "reaction_entropy_at_298_K_J_mol_K": 3.5, "ωB97M-V_reaction_free_energy_at_1_bar_kJ_mol": {"100 °C": 36.2, "200 °C": 35.8, "300 °C": 35.2, "400 °C": 34.7}, "paths": [{"whole_spin": "singlet", "tries": 176, "path": "The lowest found. A lower one may exist.", "stages": [{"saddle_between": "the reactants' complex and the products' complex, by descents on the potential, whose saddle is like this one", "imaginary_mode_cm-1": "143i", "enthalpy_over_the_free_reactants_at_298_K_kJ_mol": {"ωB97M-V": 25.7, "PW6B95-D3(BJ)": 15.4, "PBE0-D3(BJ)": 11.3, "r²SCAN-D4": 16.8, "range": "14.4 kJ/mol, 83% of their mean size", "signs": "agree"}, "of_which_zero_point_kJ_mol": 4.9, "entropy_at_298_K_J_mol_K": -183.8, "parting": ["Si–H 1.76 Å, order 0.40", "Al–I 2.54 Å, order 0.83"], "forming": ["Si–I 2.88 Å, order 0.46", "Al–H 1.64 Å, order 0.53"], "other_bonds_between_the_two": ["Si–Al 2.98 Å, order 0.19"], "charge_on_the_first_reactants_atoms_e": 0.11, "structure_Å": "C 0.00 0.00 0.00; H 0.48 0.99 -0.10; H -0.44 -0.06 1.01; H 0.79 -0.77 -0.09; N -1.02 -0.21 -1.01; C -0.50 -0.15 -2.37; H 0.28 -0.91 -2.51; H -1.30 -0.34 -3.10; H -0.06 0.85 -2.59; Si -2.64 0.22 -0.69; H -2.83 -0.16 0.72; H -3.38 -0.34 -1.84; H -4.15 1.09 -0.47; Al -4.22 2.68 -0.08; I -1.88 2.98 -1.01; I -5.95 3.75 -1.44; I -4.25 2.86 2.36"}], "lowest_complexes_found": [{"what": "the reactants' complex", "enthalpy_over_the_free_reactants_at_298_K_kJ_mol": {"ωB97M-V": -147.0, "PW6B95-D3(BJ)": -143.7, "PBE0-D3(BJ)": -143.8, "r²SCAN-D4": -132.9, "range": "14.1 kJ/mol, 10% of their mean size", "signs": "agree"}, "entropy_at_298_K_J_mol_K": -189.0, "parting": ["Si–H 1.47 Å, order 0.96", "Al–I 2.48 Å, order 1.11"], "forming": ["Si–I 3.64 Å, order 0.06", "Al–H 3.19 Å, order 0.00"], "other_bonds_between_the_two": ["N–Al 1.99 Å, order 0.63"], "charge_on_the_first_reactants_atoms_e": 0.27}]}], "rates": {"°C": [100, 200, 300, 400], "log10_rate_constant_cm3_per_molecule_and_s": {"ωB97M-V": [-19.7, -18.9, -18.3, -17.9], "PW6B95-D3(BJ)": [-18.3, -17.7, -17.4, -17.1], "PBE0-D3(BJ)": [-17.7, -17.3, -17.0, -16.8], "r²SCAN-D4": [-18.5, -17.9, -17.5, -17.2], "range": [2.0, 1.6, 1.3, 1.1]}, "ωB97M-V_log10_chance_per_collision": [-10.2, -9.4, -8.8, -8.4], "ωB97M-V_limited_at_300_°C_by": "a saddle", "ωB97M-V_tunnelling_factor_at_the_highest_saddle": [1.0, 1.0, 1.0, 1.0]}, "doubts": ["Some of these results are doubtful; see the notes after them."], "notes_on_the_results": {"doubts": ["At 100 °C and 1 bar a complex's free energy in ωB97M-V is 76 kJ/mol under both the free reactants' and the products'. So once collisions have cooled it the pair can be held there, and the products may come far more slowly than this rate, which counts only free reactants."]}, "run_times": ["search over shapes, conformers and spins, with the learned potential OrbMol-v2, 4 runs (4 to 13 atoms): 13 to 38 s each on 4 vCPUs (AMD EPYC).", "ωB97X-D3(BJ) relaxations and vibrations, and single points in four functionals, in PySCF, 2 runs (4 to 13 atoms): 134 to 245 s each on 4 vCPUs (AMD EPYC).", "ωB97X-D3(BJ) relaxations and vibrations, and single points in four functionals, in PySCF, 2 runs (4 to 13 atoms): 127 to 322 s each on 8 vCPUs (AMD EPYC).", "search for a reaction's path, with the learned potential OrbMol-v2, 2 runs (17 atoms): 575 to 876 s each on 16 vCPUs (AMD EPYC).", "ωB97X-D3(BJ) saddle search and vibrations, and single points in four functionals, in PySCF (17 atoms): 1,145 s on 16 vCPUs (AMD EPYC).", "ωB97X-D3(BJ) relaxation of a complex, its vibrations, and single points in four functionals, in PySCF (17 atoms): 1,770 s on 16 vCPUs (AMD EPYC).", "CCSD(T) in a triple-zeta basis, and MP2 in that and a quadruple-zeta one, in PySCF, 3 runs (4 to 13 atoms): 106 to 349 s each on 8 vCPUs (AMD EPYC).", "CCSD(T) in a triple-zeta basis, and MP2 in that and a quadruple-zeta one, in PySCF (13 atoms): 914 s on 16 vCPUs (Intel Xeon)."]}